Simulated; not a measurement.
{"formula": "LaRh3Ge2", "space_group": "Imma", "property": "orbital make-up of the electronic states", "method": {"name": "r²SCAN, with Löwdin's projections of the states", "program": "our DFT code", "known_error": "In our tests on 61 crystals, our DFT code and VASP agreed within 0.05 eV on a centre and 1 point on a share nine times in ten, but another choice of orbitals often changes a share by 10 to 60% of itself, and typically moves a centre by 0.1 eV, or by 0.3 for an early metal's d and 0.7 for a metal's p."}, "notes": ["Our DFT code projects the states on free atoms' orbitals, made orthogonal by Löwdin's method, and our own script averages over energy, so counts and shares are approximate.", "A shell's centre is the mean energy of the middle 80% of its filled states, over all its element's atoms, and its marks are the means around their 10% and 90% points. Its count includes its share of the bonds, so a formally empty shell has one too.", "Energies are from the Fermi level, and states are counted down to −12 eV, or −17 for La 5d, Ge 4s and Ge 4p. A shell may have gaps between its marks, so its centre is a mean and needn't be a level. Weight in a distant band can pull a mark far out, and the centre too.", "Densities of states are of both spins, and are converged to about 5%, except beside narrow peaks and in dips. Those at the Fermi level are averaged over about 0.1 eV, so beside a steep edge they take in its tail.", "The rest of the states lies in shells that aren't named, such as most elements' outer s, or in no orbital, as between the atoms. Most metals' empty p shells aren't projected on, so their neighbours' counts and shares take in part of that weight.", "The d shell of La is wide enough to take in part of the neighbours' states, so its weight in the filled states and at the Fermi level can be too high.", "The f shell of La is empty in the free atom, so its count is mixed in from other states, and its weight in the filled states and at the Fermi level depends much on the projection."], "values": {"filled_shells": {"La 5d": {"electrons_per_atom": 2.0, "centre_eV": -2.9, "lower_mark_eV": -7.3, "upper_mark_eV": -0.6}, "La 4f": {"electrons_per_atom": 0.2, "centre_eV": -2.14, "lower_mark_eV": -4.6, "upper_mark_eV": -0.6}, "Rh 4d": {"electrons_per_atom": 8.4, "centre_eV": -2.79, "lower_mark_eV": -5.0, "upper_mark_eV": -1.2}, "Ge 4s": {"electrons_per_atom": 1.3, "centre_eV": -9.68, "lower_mark_eV": -11.0, "upper_mark_eV": -5.4}, "Ge 4p": {"electrons_per_atom": 2.7, "centre_eV": -4.0, "lower_mark_eV": -6.3, "upper_mark_eV": -1.0}}, "states_at_the_fermi_level_per_eV_per_atom": 0.16, "mean_states_per_eV_per_atom_in_ranges_from_the_fermi_level": {"−1.5 to 0 eV": 0.62, "−0.3 to 0 eV": 0.33, "0 to 0.3 eV": 0.11, "0 to 1.5 eV": 0.57}, "shares_at_the_fermi_level_percent": {"Rh 4d": 39, "La 5d": 24, "Ge 4p": 21, "Ge 4s": 3, "La 4f": 2, "the rest": 12}, "states_at_the_fermi_level_per_eV_per_atom_of_its_element": {"La 5d": 0.22, "La 4f": 0.021, "Rh 4d": 0.12, "Ge 4s": 0.014, "Ge 4p": 0.099}}, "structure": {"cell": {"a": 7.401, "b": 9.885, "c": 5.707}, "sites": [["La", "4e", 0, 0.25, 0.7078], ["Rh", "4c", 0.25, 0.25, 0.25], ["Rh", "8f", 0.2809, 0, 0], ["Ge", "8h", 0, 0.0805, 0.2036]], "relaxed_in": "r²SCAN", "starting_structure": "a guess, made by putting other elements into another crystal's structure, and relaxing or resizing it with learned potentials"}, "ground_state": {"method": "r²SCAN", "program": "our DFT code", "energy_above_hull_meV_per_atom": 0, "magnetic_order": "none"}, "notes_on_the_results": {"notes": ["Within 1.5 eV of the Fermi level the density of states, per eV and atom and averaged over about 0.1 eV, is highest (1.60) at the lower end of that range. Within 1.5 eV of the Fermi level it is lowest (0.10) at +0.15 eV.", "The remaining notes are on the crystal's structure and ground state.", "An estimate puts this formula's other structure higher. It rests on a stored DFT result in ABINIT's r²SCAN, shifted by a fit to the scale of our DFT code's r²SCAN. Only the shift depends on a structure that a learned potential relaxed."]}, "run_times": {"this_property": ["Our DFT code, r²SCAN single point with density of states (12 atoms, 8×8×8 k-mesh, 15×15×15 k-mesh for the density of states): 2.0 min on 16 vCPUs (Intel Xeon)."]}}